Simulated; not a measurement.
{"subject": "Diffusion of the Si interstitial along the (112)[1-10] symmetric tilt boundary of MoSi2 (C11b)", "series": ["Interstitials diffusing along the (112)[1-10] symmetric tilt boundary of MoSi2 (C11b), in which the moving element changes", "Diffusion of the Si interstitial along grain boundaries of MoSi2 (C11b), in which the boundary changes"], "method": "Plane-wave PAW r²SCAN, at a cutoff of 450 eV, with no spin–orbit coupling, zero-point energy, tunnelling or entropy. The periodic cell has 168 sites and one defect, 9.1 Å from its images. Its size is fixed, as are the atoms at its second boundary, 14.1 Å away. The perfect crystal's cell has 81 sites, and meshes that are about as dense. The perfect crystal's lowest form was also relaxed in r²SCAN in a cell of 432 sites. That changes its lowest energy by -0.67 eV in r²SCAN, -0.54 eV in PBEsol and -0.50 eV in RPBE, and the segregation energies count from there. The perfect crystal's barriers are still the smaller cell's. A learned potential proposed the defect's forms and the hops between them, some of several atoms at once, within about 4.5 Å of the boundary. An optimiser of ours then relaxed on r²SCAN's forces the forms that might be lowest, and the forms and saddles of the lowest routes, aiming at 0.03 eV/Å, on 5 k-points and with a Gaussian smearing of 0.25 eV. Those runs had no spin. Hops in which atoms pass from site to site in a ring round the cell, or that take an antisite about half its width from the rest of the defect, were left out. Each relaxed hop was traced from end to end, in steps that move no atom by more than about 1 Å, so a short one may have no points but its ends and its top. No frequencies were calculated. Each energy is a single point on 24 k-points, with a search for lower electronic states, extrapolated from a smearing of 0.15 eV. There the program solves a few k-points and interpolates to the rest, and the search's trials take a coarser mesh. The other methods are such single points on r²SCAN's deciding structures, on 24 k-points, scaled to their own volume of MoSi2: PBEsol (300 eV, lengths × 0.9978) and RPBE (300 eV, lengths × 1.0101). Lengths, charges and moments are r²SCAN's. A route is a chain of hops that carries the defect on without end, at least partly along the named direction, and its migration barrier is its highest point over that defect's lowest form. Forms with Si on the other element's site, beside an extra atom of that, were sought too, and a barrier counts from one if it's lowest. Hops to them weren't sought systematically, though any that turned up count, and that atom wasn't followed away. The clean boundary has the crystal's composition, and a strongly bound defect may mean that a real one doesn't. Each migration barrier counts from the lowest state in its own cell, so where the boundary binds the mover it can have a higher one than the crystal and still carry more.", "known_errors": "In random cases without a gap, a second search, twice as hard and on another potential, changed the easiest direction's value by 0.03 eV on average (2% of the mean value), and by over 0.1 eV in 4 of 32, and the other direction's by 0.02 eV on average (1% of the mean value), and by over 0.1 eV in 3 of 32. In tests, mostly of metals' grain boundaries, a new search in a cell of about twice the area changed the easiest direction's value by 0.15 eV on average (8% of the mean value), and by over 0.1 eV in 7 of 12, and the other direction's by 0.13 eV on average (6% of the mean value), and by over 0.1 eV in 3 of 11. One ordered boundary or interface at 0 K isn't a real one, which is more disordered and has many routes. In MoSi2 and WSi2 a defect's energy can converge slowly with the cell's size. So a weak binding's sign may differ at a lower coverage. ", "lab_check": "Too few measurements could be compared to pass or fail our migration barriers in conducting compounds. The mean error of r²SCAN was 1.56 eV for 3 loosely measured activation energies of guests in films of TiN (205% of their size, with all of ours too high). Such measurements disagree widely, and a film may have open gaps between its grains.", "clean_boundary": {"method": "r²SCAN", "crystal": "C11b", "disorientation_deg": 60.05, "energy_J_m2": 1.623, "excess_volume_A": 0.39, "work_of_separation_J_m2": 3.45, "roomiest_hole_radius_A": 2.3, "roomiest_hole_radius_in_the_bulk_A": 1.73, "repeat_in_coincidence_cells": 1, "found_by": "A search of 1,605 trials on interatomic potentials, ranked by the learned PET-MAD, varied the grains' slide, the boundary's number of atoms and its repeat, at the crystal's composition. r²SCAN relaxed the lowest candidates, and this is the lowest of those that ended soundly, or the simplest that ties with it."}, "in_the_perfect_crystal": [{"defect": "the Si interstitial", "searched": {"PET-MAD": {"starts": 91, "forms": 2, "paths": 93}, "r²SCAN": {"forms": 1, "paths": 1, "further_tops_looked_at": 4}}, "forms": [{"form": "A", "atoms_between_sites": ["Si"], "Si_atom_farthest_off_a_site": {"neighbours_A": {"Si": [2.18, 2.18, 2.18, 2.18], "Mo": [2.52, 2.53, 2.53, 2.53]}, "next_atom_beyond_those_A": 3.62, "Voronoi_volume_A3": 10.6, "from_the_nearest_Si_site_A": 1.73}, "host_atoms_well_off_their_sites": 1, "over_the_lowest_form_eV": {"r²SCAN": 0.0}}], "main_hops": [{"hop": 1, "between_forms": ["A", "A"], "atoms_that_move_A": [["Si", 1.35], ["Si", 1.35]], "Si_at_the_top": {"neighbours_A": {"Si": [2.23, 2.23, 2.25, 2.33], "Mo": [2.41, 2.41, 2.52]}, "next_atom_beyond_those_A": 3.04, "Voronoi_volume_A3": 11.7}, "top_over_its_two_ends_eV": {"r²SCAN": [0.42, 0.42]}, "top_over_the_lowest_form_eV": {"r²SCAN": 0.42}}], "lowest_route_in_any_direction": {"hops_in_a_repeat": 1, "repeat_A": 3.2, "highest_hop": 1, "migration_barrier_eV": {"r²SCAN": 0.42, "PBEsol": 0.41, "RPBE": 0.38}}}], "at_the_boundary": [{"defect": "the Si interstitial", "searched": {"PET-MAD": {"starts": 177, "forms": 22, "paths": 1194}, "r²SCAN": {"forms": 8, "paths": 12, "further_tops_looked_at": 34}}, "forms": [{"form": "A", "atoms_between_sites": ["Si"], "Si_atom_farthest_off_a_site": {"height_A": 0.0, "neighbours_A": {"Mo": [2.3, 2.3, 2.57, 2.57], "Si": [2.46, 2.46, 2.65, 2.65, 2.88, 2.88, 2.88, 2.89]}, "next_atom_beyond_those_A": 3.83, "Voronoi_volume_A3": 12.3, "from_the_nearest_Si_site_A": 2.45}, "host_atoms_well_off_their_sites": 1, "over_the_lowest_form_eV": {"r²SCAN": 0.0}}, {"form": "B", "atoms_between_sites": ["Si", "Si", "Si"], "Si_atom_farthest_off_a_site": {"height_A": 0.0, "neighbours_A": {"Mo": [2.3, 2.3, 2.54, 2.58], "Si": [2.45, 2.45, 2.64, 2.64, 2.94, 2.94, 2.95, 2.95]}, "next_atom_beyond_those_A": 3.81, "Voronoi_volume_A3": 12.4, "from_the_nearest_Si_site_A": 2.45}, "host_atoms_well_off_their_sites": 3, "over_the_lowest_form_eV": {"r²SCAN": 0.18}}, {"form": "C", "atoms_between_sites": ["Si", "Si", "Si"], "Si_atom_farthest_off_a_site": {"height_A": 0.0, "neighbours_A": {"Mo": [2.3, 2.3, 2.48, 2.48], "Si": [2.37, 2.37, 2.74, 2.74, 2.85, 2.85, 2.85, 2.85]}, "next_atom_beyond_those_A": 3.84, "Voronoi_volume_A3": 11.8, "from_the_nearest_Si_site_A": 2.37}, "host_atoms_well_off_their_sites": 3, "over_the_lowest_form_eV": {"r²SCAN": 0.44}}, {"form": "D", "atoms_between_sites": ["Si", "Si", "Si", "Si", "Si"], "Si_atom_farthest_off_a_site": {"height_A": 0.0, "neighbours_A": {"Mo": [2.3, 2.3, 2.5, 2.5], "Si": [2.36, 2.36, 2.72, 2.72, 2.89, 2.89, 2.9, 2.9]}, "next_atom_beyond_those_A": 3.83, "Voronoi_volume_A3": 11.9, "from_the_nearest_Si_site_A": 2.38, "Bader_charge_e": 0.17}, "host_atoms_well_off_their_sites": 5, "over_the_lowest_form_eV": {"r²SCAN": 0.67}}, {"form": "E", "atoms_between_sites": ["Si", "Si", "Si"], "Si_atom_farthest_off_a_site": {"height_A": 0.11, "neighbours_A": {"Si": [2.27, 2.56], "Mo": [2.35, 2.49, 2.49, 2.58]}, "next_atom_beyond_those_A": 3.2, "Voronoi_volume_A3": 15.1, "from_the_nearest_Si_site_A": 1.73, "Bader_charge_e": 0.03}, "host_atoms_well_off_their_sites": 3, "over_the_lowest_form_eV": {"r²SCAN": 0.71}}, {"form": "F", "atoms_between_sites": ["Si", "Si", "Si", "Si"], "Si_atom_farthest_off_a_site": {"height_A": 0.03, "neighbours_A": {"Si": [2.41, 2.42, 2.42, 2.58, 2.83], "Mo": [2.46, 2.51, 2.8, 3.0]}, "next_atom_beyond_those_A": 3.46, "Voronoi_volume_A3": 14.2, "from_the_nearest_Si_site_A": 1.78, "Bader_charge_e": -0.04}, "host_atoms_well_off_their_sites": 4, "over_the_lowest_form_eV": {"r²SCAN": 0.86}}, {"form": "G", "atoms_between_sites": ["Si", "Si"], "Si_atom_farthest_off_a_site": {"height_A": 0.04, "neighbours_A": {"Mo": [2.28, 2.32, 2.59, 2.59], "Si": [2.4, 2.48, 2.51, 2.86, 2.86, 2.91, 2.92]}, "next_atom_beyond_those_A": 3.73, "Voronoi_volume_A3": 12.8, "from_the_nearest_Si_site_A": 2.47}, "host_atoms_well_off_their_sites": 2, "over_the_lowest_form_eV": {"r²SCAN": 0.97}}, {"form": "H", "atoms_between_sites": ["Si", "Si"], "Si_atom_farthest_off_a_site": {"height_A": 0.16, "neighbours_A": {"Si": [2.29, 2.38, 2.4, 2.52], "Mo": [2.43, 2.48, 2.62, 2.84]}, "next_atom_beyond_those_A": 3.32, "Voronoi_volume_A3": 14.4, "from_the_nearest_Si_site_A": 1.76, "Bader_charge_e": -0.26}, "host_atoms_well_off_their_sites": 2, "over_the_lowest_form_eV": {"r²SCAN": 1.34}}], "main_hops": [{"hop": 1, "between_forms": ["A", "E"], "atoms_that_move_A": [["Si", 1.56], ["Si", 0.95], ["Si", 0.84]], "Si_at_the_top": {"height_A": 0.5, "neighbours_A": {"Si": [2.27, 2.31, 2.51, 2.67], "Mo": [2.43, 2.62]}, "next_atom_beyond_those_A": 2.91, "Voronoi_volume_A3": 15.1, "Bader_charge_e": -0.32}, "top_over_its_two_ends_eV": {"r²SCAN": [0.88, 0.17]}, "top_over_the_lowest_form_eV": {"r²SCAN": 0.88}}, {"hop": 2, "between_forms": ["E", "A"], "atoms_that_move_A": [["Si", 1.71], ["Si", 1.24], ["Si", 0.85]], "Si_at_the_top": {"height_A": 0.53, "neighbours_A": {"Si": [2.24, 2.34], "Mo": [2.34, 2.49, 2.54]}, "next_atom_beyond_those_A": 3.02, "Voronoi_volume_A3": 15.2, "Bader_charge_e": -0.1}, "top_over_its_two_ends_eV": {"r²SCAN": [0.3, 1.01]}, "top_over_the_lowest_form_eV": {"r²SCAN": 1.01}}, {"hop": 3, "between_forms": ["A", "H"], "atoms_that_move_A": [["Si", 1.76], ["Si", 1.18]], "Si_at_the_top": {"height_A": 0.23, "neighbours_A": {"Si": [2.3, 2.35, 2.4, 2.62], "Mo": [2.44, 2.5, 2.72, 2.76]}, "next_atom_beyond_those_A": 3.38, "Voronoi_volume_A3": 14.8, "Bader_charge_e": -0.29}, "top_over_its_two_ends_eV": {"r²SCAN": [1.35, 0.01]}, "top_over_the_lowest_form_eV": {"r²SCAN": 1.35}}], "lowest_route_along_[1-10]": {"hops_in_a_repeat": 2, "repeat_A": {"[1-10]": 4.53, "[11-1]": 0.0}, "highest_hop": 3, "migration_barrier_eV": {"r²SCAN": 1.35, "PBEsol": 1.52, "RPBE": 1.35}}, "lowest_route_along_[11-1]": {"hops_in_a_repeat": 2, "repeat_A": {"[1-10]": 0.0, "[11-1]": 4.52}, "highest_hop": 2, "migration_barrier_eV": {"r²SCAN": 1.01, "PBEsol": 1.14, "RPBE": 1.01}}}], "result": {"in the perfect crystal": {"migration_barrier_eV": {"r²SCAN": 0.42, "PBEsol": 0.41, "RPBE": 0.38}}, "along [1-10]": {"migration_barrier_eV": {"r²SCAN": 1.35, "PBEsol": 1.52, "RPBE": 1.35}}, "along [11-1]": {"migration_barrier_eV": {"r²SCAN": 1.01, "PBEsol": 1.14, "RPBE": 1.01}}, "segregation_energy_eV_negative_if_bound": {"r²SCAN": -3.84, "PBEsol": -4.1, "RPBE": -3.77}, "easiest_top_over_the_lowest_state_in_the_perfect_crystal_eV": {"r²SCAN": -2.83, "PBEsol": -2.97, "RPBE": -2.76}, "easiest_direction_less_the_perfect_crystal_eV": {"r²SCAN": 0.59, "PBEsol": 0.72, "RPBE": 0.62}, "agreement": "The methods agree on the sign. In r²SCAN, PBEsol and RPBE the migration barrier is higher along the boundary. They span 0.13 eV, or 18% of the largest.", "with_the_segregation_energy_counted": {"about": "That difference plus the segregation energy is the change in the activation energy of the flux that this defect carries, while it's dilute and in equilibrium with the perfect crystal. A strongly bound one soon fills its sites, and then gains less. Another defect may carry more.", "easiest_direction_less_the_perfect_crystal_eV": {"r²SCAN": -3.25, "PBEsol": -3.38, "RPBE": -3.14}, "agreement": "The methods agree on the sign. In r²SCAN, PBEsol and RPBE that flux has a lower activation energy along the boundary. They span 0.24 eV, or 7% of the largest."}, "log10_rates": {"about": "The common logarithm of (kT/h) exp(−E/kT), per second, with that migration barrier as E. The prefactor is assumed, and entropies and correlation are left out, so it may be off by a few powers of ten. It's for a defect that is already there.", "at_100_C": {"easiest direction": {"r²SCAN": -0.8, "PBEsol": -2.5, "RPBE": -0.8, "spread": 1.7}, "perfect crystal": {"r²SCAN": 7.2, "PBEsol": 7.4, "RPBE": 7.8, "spread": 0.6}}, "at_400_C": {"easiest direction": {"r²SCAN": 5.6, "PBEsol": 4.6, "RPBE": 5.6, "spread": 1.0}, "perfect crystal": {"r²SCAN": 10.0, "PBEsol": 10.1, "RPBE": 10.3, "spread": 0.3}}}}, "structures": {"of": "the Si interstitial, at the boundary, relaxed in r²SCAN", "cell_A": [[9.056, 0.0, 0.0], [4.528, 9.0347, 0.0], [0.0, 0.0, 28.2001]], "boundary_at_z_A": 14.1, "symbols": "Mo Mo Mo Mo Si Si Si Si Si Si Si Si Si Si Si Si Si Si Si Si Mo Mo Mo Mo Mo Mo Mo Mo Mo Mo Mo Mo Mo Mo Mo Mo Mo Mo Mo Mo Mo Mo Mo Mo Mo Mo Mo Mo Mo Mo Mo Mo Mo Mo Mo Mo Mo Mo Mo Mo Mo Mo Mo Mo Mo Mo Mo Mo Mo Mo Mo Mo Si Si Si Si Si Si Si Si Si Si Si Si Si Si Si Si Si Si Si Si Si Si Si Si Si Si Si Si Si Si Si Si Si Si Si Si Si Si Si Si Si Si Si Si Si Si Si Si Si Si Si Si Si Si Si Si Si Si Si Si Si Si Si Si Si Si Si Si Si Si Si Si Si Si Si Si Si Si Si Si Si Si Si Si Si Si Si Si Si Si Si Si Si Si Si Si Si", "lowest_form_A": [[1.13, 0.52, 0.0], [5.66, 0.52, 0.0], [5.66, 5.03, 0.0], [10.19, 5.03, 0.0], [3.4, 4.01, 1.13], [1.13, 2.73, 1.34], [1.13, 2.73, 26.86], [3.4, 4.01, 27.07], [7.92, 4.01, 1.13], [5.66, 2.73, 1.34], [5.66, 2.73, 26.86], [7.92, 4.01, 27.07], [7.92, 8.53, 1.13], [5.66, 7.25, 1.34], [5.66, 7.25, 26.86], [7.92, 8.53, 27.07], [12.45, 8.53, 1.13], [10.19, 7.25, 1.34], [10.19, 7.25, 26.86], [12.45, 8.53, 27.07], [3.4, 1.69, 2.2], [1.13, 2.82, 4.08], [3.4, 3.96, 6.07], [1.13, 0.57, 7.99], [3.39, 1.71, 9.99], [1.13, 2.83, 11.81], [3.35, 3.97, 14.1], [1.13, 2.84, 16.39], [3.39, 1.71, 18.21], [1.13, 0.57, 20.21], [3.4, 3.96, 22.13], [1.13, 2.82, 24.12], [3.4, 1.69, 26.0], [7.92, 1.69, 2.2], [5.66, 2.82, 4.08], [7.92, 3.96, 6.07], [5.66, 0.57, 8.0], [7.93, 1.71, 9.99], [5.66, 2.83, 11.87], [7.97, 3.97, 14.1], [5.66, 2.83, 16.33], [7.93, 1.71, 18.21], [5.66, 0.57, 20.2], [7.92, 3.96, 22.13], [5.66, 2.82, 24.12], [7.92, 1.69, 26.0], [7.92, 6.21, 2.19], [5.66, 7.34, 4.08], [7.92, 8.47, 6.08], [5.66, 5.09, 8.0], [7.92, 6.22, 9.99], [5.66, 7.34, 11.87], [7.96, 8.54, 14.1], [5.66, 7.34, 16.33], [7.92, 6.22, 18.21], [5.66, 5.09, 20.2], [7.92, 8.47, 22.12], [5.66, 7.34, 24.12], [7.92, 6.21, 26.0], [12.45, 6.21, 2.19], [10.19, 7.34, 4.08], [12.45, 8.47, 6.08], [10.19, 5.09, 7.99], [12.45, 6.22, 9.99], [10.19, 7.35, 11.88], [12.42, 8.54, 14.1], [10.19, 7.35, 16.32], [12.45, 6.22, 18.21], [10.19, 5.09, 20.21], [12.45, 8.47, 22.12], [10.19, 7.34, 24.12], [12.45, 6.21, 26.0], [1.13, 0.56, 2.73], [3.4, 3.96, 3.55], [3.4, 1.7, 4.73], [1.13, 0.55, 5.39], [1.13, 2.84, 6.66], [3.4, 1.69, 7.37], [3.4, 3.98, 8.66], [1.13, 2.81, 9.24], [1.13, 0.56, 10.52], [3.41, 3.97, 11.31], [1.13, 2.67, 14.1], [1.13, 0.49, 12.98], [1.13, 0.49, 15.22], [3.47, 1.75, 15.52], [3.41, 3.97, 16.89], [1.13, 0.56, 17.68], [1.13, 2.81, 18.96], [3.4, 3.98, 19.54], [3.4, 1.69, 20.83], [1.13, 2.84, 21.54], [1.13, 0.55, 22.81], [3.4, 1.7, 23.47], [3.4, 3.96, 24.65], [1.13, 0.56, 25.47], [5.66, 0.56, 2.73], [7.92, 3.96, 3.55], [7.92, 1.7, 4.73], [5.66, 0.55, 5.39], [5.66, 2.84, 6.68], [7.92, 1.69, 7.37], [7.92, 3.98, 8.66], [5.66, 2.82, 9.33], [5.66, 0.56, 10.52], [7.9, 3.97, 11.31], [7.85, 1.75, 12.68], [5.66, 0.49, 12.97], [5.66, 0.49, 15.23], [7.85, 1.75, 15.52], [7.9, 3.97, 16.89], [5.66, 0.56, 17.68], [5.66, 2.82, 18.87], [7.92, 3.98, 19.54], [7.92, 1.69, 20.83], [5.66, 2.84, 21.52], [5.66, 0.55, 22.81], [7.92, 1.7, 23.47], [7.92, 3.96, 24.65], [5.66, 0.56, 25.47], [5.66, 5.08, 2.73], [7.92, 8.47, 3.55], [7.92, 6.22, 4.73], [5.66, 5.07, 5.39], [5.66, 7.35, 6.68], [7.92, 6.21, 7.37], [7.92, 8.49, 8.66], [5.66, 7.34, 9.33], [5.66, 5.09, 10.53], [7.92, 8.47, 11.33], [7.92, 6.3, 12.75], [5.66, 5.05, 12.98], [5.66, 5.05, 15.22], [7.92, 6.3, 15.45], [7.92, 8.47, 16.87], [5.66, 5.09, 17.66], [5.66, 7.34, 18.87], [7.92, 8.49, 19.54], [7.92, 6.21, 20.83], [5.66, 7.35, 21.52], [5.66, 5.07, 22.81], [7.92, 6.22, 23.47], [7.92, 8.47, 24.65], [5.66, 5.08, 25.47], [10.19, 5.08, 2.73], [12.45, 8.47, 3.55], [12.45, 6.22, 4.73], [10.19, 5.07, 5.39], [10.19, 7.36, 6.68], [12.45, 6.21, 7.37], [12.45, 8.49, 8.66], [10.19, 7.34, 9.33], [10.19, 5.09, 10.51], [12.45, 8.47, 11.33], [12.46, 6.3, 12.75], [10.19, 5.07, 12.95], [10.19, 5.07, 15.24], [12.46, 6.3, 15.45], [12.45, 8.47, 16.87], [10.19, 5.09, 17.69], [10.19, 7.34, 18.87], [12.45, 8.49, 19.54], [12.45, 6.21, 20.83], [10.19, 7.36, 21.52], [10.19, 5.07, 22.81], [12.45, 6.22, 23.47], [12.45, 8.47, 24.65], [10.19, 5.08, 25.47], [3.47, 1.75, 12.68]], "top_of_the_easiest_route_A": [[1.13, 0.52, 0.0], [5.66, 0.52, 0.0], [5.66, 5.03, 0.0], [10.19, 5.03, 0.0], [3.4, 4.01, 1.13], [1.13, 2.73, 1.34], [1.13, 2.73, 26.86], [3.4, 4.01, 27.07], [7.92, 4.01, 1.13], [5.66, 2.73, 1.34], [5.66, 2.73, 26.86], [7.92, 4.01, 27.07], [7.92, 8.53, 1.13], [5.66, 7.25, 1.34], [5.66, 7.25, 26.86], [7.92, 8.53, 27.07], [12.45, 8.53, 1.13], [10.19, 7.25, 1.34], [10.19, 7.25, 26.86], [12.45, 8.53, 27.07], [3.39, 1.69, 2.19], [1.13, 2.82, 4.08], [3.39, 3.96, 6.08], [1.12, 0.56, 7.99], [3.38, 1.7, 9.99], [1.11, 2.76, 11.81], [3.58, 4.0, 14.1], [1.14, 2.85, 16.3], [3.41, 1.7, 18.2], [1.14, 0.57, 20.2], [3.4, 3.96, 22.12], [1.14, 2.82, 24.11], [3.4, 1.69, 26.0], [7.92, 1.69, 2.19], [5.65, 2.82, 4.08], [7.92, 3.96, 6.07], [5.65, 0.57, 8.0], [7.91, 1.7, 9.98], [5.65, 2.82, 11.87], [7.75, 4.0, 14.06], [5.68, 2.82, 16.33], [7.94, 1.71, 18.2], [5.67, 0.57, 20.19], [7.93, 3.96, 22.12], [5.67, 2.82, 24.11], [7.93, 1.69, 26.0], [7.92, 6.21, 2.19], [5.65, 7.34, 4.08], [7.92, 8.47, 6.07], [5.65, 5.09, 7.99], [7.92, 6.22, 9.99], [5.63, 7.35, 11.85], [7.92, 8.54, 14.09], [5.7, 7.38, 16.33], [7.94, 6.24, 18.21], [5.67, 5.09, 20.2], [7.93, 8.48, 22.12], [5.67, 7.34, 24.11], [7.93, 6.21, 26.0], [12.45, 6.21, 2.2], [10.18, 7.34, 4.08], [12.44, 8.47, 6.08], [10.18, 5.09, 8.01], [12.43, 6.22, 10.01], [10.16, 7.4, 11.87], [12.47, 8.55, 14.08], [10.22, 7.36, 16.31], [12.46, 6.23, 18.2], [10.2, 5.09, 20.21], [12.46, 8.48, 22.12], [10.19, 7.34, 24.12], [12.46, 6.21, 26.0], [1.13, 0.56, 2.74], [3.39, 3.96, 3.55], [3.39, 1.7, 4.73], [1.12, 0.55, 5.39], [1.12, 2.84, 6.68], [3.38, 1.69, 7.37], [3.38, 3.97, 8.67], [1.12, 2.83, 9.3], [1.11, 0.55, 10.51], [3.37, 3.96, 11.34], [1.12, 4.31, 13.57], [1.12, 0.51, 12.93], [1.14, 0.54, 15.22], [3.44, 1.77, 15.44], [3.48, 3.9, 16.96], [1.15, 0.59, 17.66], [1.14, 2.81, 18.87], [3.4, 3.98, 19.55], [3.41, 1.69, 20.83], [1.14, 2.84, 21.52], [1.14, 0.55, 22.8], [3.4, 1.7, 23.47], [3.4, 3.96, 24.65], [1.14, 0.56, 25.47], [5.66, 0.56, 2.74], [7.92, 3.96, 3.55], [7.92, 1.7, 4.73], [5.65, 0.55, 5.39], [5.65, 2.84, 6.68], [7.91, 1.69, 7.37], [7.92, 3.97, 8.66], [5.64, 2.82, 9.32], [5.64, 0.57, 10.52], [7.92, 3.95, 11.32], [7.89, 1.78, 12.71], [5.66, 0.55, 12.96], [5.68, 0.54, 15.22], [7.93, 1.8, 15.43], [7.95, 3.96, 16.84], [5.68, 0.58, 17.67], [5.68, 2.82, 18.88], [7.93, 3.98, 19.54], [7.94, 1.69, 20.82], [5.67, 2.84, 21.52], [5.67, 0.56, 22.81], [7.93, 1.7, 23.47], [7.93, 3.96, 24.65], [5.66, 0.56, 25.47], [5.66, 5.08, 2.74], [7.92, 8.47, 3.55], [7.92, 6.22, 4.73], [5.65, 5.07, 5.39], [5.65, 7.35, 6.68], [7.91, 6.2, 7.36], [7.91, 8.49, 8.66], [5.64, 7.33, 9.32], [5.64, 5.07, 10.5], [7.9, 8.5, 11.31], [7.79, 6.24, 12.55], [5.63, 5.02, 12.93], [5.68, 5.0, 15.24], [7.82, 6.25, 15.61], [7.95, 8.51, 16.87], [5.69, 5.08, 17.68], [5.66, 7.35, 18.87], [7.93, 8.49, 19.54], [7.93, 6.21, 20.84], [5.67, 7.36, 21.52], [5.67, 5.07, 22.81], [7.93, 6.22, 23.47], [7.93, 8.48, 24.65], [5.66, 5.08, 25.47], [10.18, 5.08, 2.74], [12.45, 8.47, 3.55], [12.44, 6.22, 4.73], [10.18, 5.07, 5.4], [10.18, 7.35, 6.68], [12.44, 6.2, 7.38], [12.44, 8.49, 8.66], [10.17, 7.31, 9.3], [10.18, 5.08, 10.65], [12.43, 8.49, 11.32], [12.44, 6.27, 12.67], [9.65, 6.53, 14.05], [10.86, 5.09, 15.55], [12.71, 6.41, 15.36], [12.47, 8.5, 16.87], [10.11, 5.08, 17.74], [10.21, 7.34, 18.9], [12.47, 8.5, 19.53], [12.46, 6.21, 20.82], [10.2, 7.36, 21.52], [10.2, 5.07, 22.82], [12.46, 6.22, 23.47], [12.46, 8.48, 24.65], [10.19, 5.08, 25.47], [3.41, 1.77, 12.72]]}, "run_times": ["search for forms and paths on the learned potential PET-MAD, 2 runs (169 atoms): 2,374 to 8,778 s each on 16 vCPUs (AMD EPYC).", "r²SCAN relaxations of forms, paths and saddles in the DFT code, 37 runs (82 to 169 atoms): 205 to 4,829 s each on 8 vCPUs (AMD EPYC, AMD EPYC 9755, Intel Xeon).", "search for forms and paths on the learned potential PET-MAD, 17 runs (82 to 169 atoms): 2 to 2,782 s each on 8 vCPUs (AMD EPYC, Intel Xeon).", "r²SCAN single point, with a search for lower electronic states, in the DFT code, 9 runs (169 atoms): 960 to 2,037 s each on 16 vCPUs (Intel Xeon).", "r²SCAN single point, with a search for lower electronic states, in the DFT code, 4 runs (169 to 433 atoms): 42 to 69 s each on one H100.", "PBEsol stresses of the perfect crystal, for its lattice, in the DFT code (3 atoms): 20 s on 16 vCPUs (AMD EPYC).", "PBEsol single point, with a search for lower electronic states, in the DFT code, 5 runs (169 to 433 atoms): 20 to 35 s each on one H100.", "RPBE stresses of the perfect crystal, for its lattice, in the DFT code (3 atoms): 19 s on 16 vCPUs (AMD EPYC).", "RPBE single point, with a search for lower electronic states, in the DFT code, 5 runs (169 to 433 atoms): 19 to 32 s each on one H100.", "r²SCAN single point, with a search for lower electronic states, in the DFT code (168 atoms): 41 s on one H200.", "PBEsol single point, with a search for lower electronic states, in the DFT code (168 atoms): 19 s on one H200.", "RPBE single point, with a search for lower electronic states, in the DFT code (168 atoms): 21 s on one H200.", "r²SCAN single point, with a search for lower electronic states, in the DFT code, 4 runs (81 to 82 atoms): 231 to 325 s each on 8 vCPUs (AMD EPYC).", "PBEsol single point, with a search for lower electronic states, in the DFT code, 4 runs (81 to 82 atoms): 78 to 138 s each on 8 vCPUs (AMD EPYC).", "RPBE single point, with a search for lower electronic states, in the DFT code, 4 runs (81 to 82 atoms): 99 to 140 s each on 8 vCPUs (AMD EPYC).", "r²SCAN relaxation (82 atoms): 74 s on 8 vCPUs (AMD EPYC).", "rev-vdW-DF2 stresses of the perfect crystal, for its lattice, in the DFT code (3 atoms): 36 s on 16 vCPUs (Intel Xeon).", "rev-vdW-DF2 single point, with a search for lower electronic states, in the DFT code, 2 runs (81 to 82 atoms): 112 to 113 s each on 8 vCPUs (AMD EPYC).", "r²SCAN relaxation (433 atoms): 16 s on one H100.", "rev-vdW-DF2 single point, with a search for lower electronic states, in the DFT code, 2 runs (432 to 433 atoms): 23 to 34 s each on one H100."]}